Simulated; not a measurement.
{"formula": "Sc2Mn3Si5", "space_group": "Ibam", "property": "orbital make-up of the electronic states", "method": {"name": "r²SCAN, with Löwdin's projections of the states", "program": "our DFT code", "known_error": "In our tests on 61 crystals, our DFT code and VASP agreed within 0.05 eV on a centre and 1 point on a share nine times in ten, but another choice of orbitals often changes a share by 10 to 60% of itself, and typically moves a centre by 0.1 eV, or by 0.3 for an early metal's d and 0.7 for a metal's p."}, "notes": ["Our DFT code projects the states on free atoms' orbitals, made orthogonal by Löwdin's method, and our own script averages over energy, so counts and shares are approximate.", "A shell's centre is the mean energy of the middle 80% of its filled states, over all its element's atoms, and its marks are the means around their 10% and 90% points. Its count includes its share of the bonds, so a formally empty shell has one too.", "Energies are from the Fermi level, and states are counted down to −12 eV, or −17 for Sc 3d and Si 3p. A shell may have gaps between its marks, so its centre is a mean and needn't be a level. Weight in a distant band can pull a mark far out, and the centre too.", "Densities of states are of both spins, and are converged to about 5%, except beside narrow peaks and in dips. Those at the Fermi level are averaged over about 0.1 eV, so beside a steep edge they take in its tail.", "The rest of the states lies in shells that aren't named, such as most elements' outer s, or in no orbital, as between the atoms. Most metals' empty p shells aren't projected on, so their neighbours' counts and shares take in part of that weight.", "The d shell of Sc is wide enough to take in part of the neighbours' states, so its weight in the filled states and at the Fermi level can be too high.", "The remaining notes are on the crystal's structure and ground state.", "r²SCAN can give a metal moments that are too large, or that the real one lacks, and can choose the wrong order."], "structure": {"cell": {"a": 9.185, "b": 11.914, "c": 5.211}, "sites": [["Sc", "8j", 0.234, 0.3568, 0], ["Mn", "4a", 0, 0, 0.25], ["Mn", "8j", 0.0794, 0.6483, 0], ["Si", "4b", 0.5, 0, 0.25], ["Si", "8g", 0, 0.2043, 0.25], ["Si", "8j", 0.1854, 0.0917, 0]], "relaxed_in": "r²SCAN", "starting_structure": "a guess, made by putting other elements into another crystal's structure, and relaxing or resizing it with learned potentials"}, "values": {"filled_shells": {"Sc 3d": {"electrons_per_atom": 2.0, "centre_eV": -2.47, "lower_mark_eV": -6.9, "upper_mark_eV": -0.5}, "Mn 3d": {"electrons_per_atom": 6.1, "centre_eV": -2.13, "lower_mark_eV": -4.4, "upper_mark_eV": -0.7}, "Si 3p": {"electrons_per_atom": 2.9, "centre_eV": -4.08, "lower_mark_eV": -8.5, "upper_mark_eV": -1.4}}, "states_at_the_fermi_level_per_eV_per_atom": 0.23, "mean_states_per_eV_per_atom_in_ranges_from_the_fermi_level": {"−1.5 to 0 eV": 0.66, "−0.3 to 0 eV": 0.32, "0 to 0.3 eV": 0.33, "0 to 1.5 eV": 0.51}, "shares_at_the_fermi_level_percent": {"Mn 3d": 55, "Sc 3d": 21, "Si 3p": 16, "the rest": 8}, "states_at_the_fermi_level_per_eV_per_atom_of_its_element": {"Sc 3d": 0.24, "Mn 3d": 0.42, "Si 3p": 0.073}}, "ground_state": {"method": "r²SCAN", "program": "our DFT code", "energy_above_hull_meV_per_atom": 38, "magnetic_order": "ferrimagnetic"}, "notes_on_the_results": {"notes": ["Within 1.5 eV of the Fermi level the density of states, per eV and atom and averaged over about 0.1 eV, is highest (1.04) at the lower end of that range. Within 1.5 eV of the Fermi level it is lowest (0.23) at the Fermi level."]}, "run_times": {"this_property": ["Our DFT code, r²SCAN single point with density of states (20 atoms, 8×8×8 k-mesh, 15×15×15 k-mesh for the density of states, spin-polarised): 7.7 min on 16 vCPUs (AMD EPYC)."]}}